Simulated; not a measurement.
{"series": "Adsorption of compounds of Hf on amorphous Si₂N₂O with 1.7 NH₂, 3.4 OH and 3.4 NH per nm²", "what_changes": "the ligands", "about": "These values are gathered from the members' own records, and the series may have further members that aren't given here. A pair of members is compared in the methods that have both. The methods disagree on it if two put it in opposite orders, each by more than any stated margin, and it's otherwise too close to tell if one is within that margin. Signs are counted likewise. A percentage is null where the mean size is within the margin. Agreement between methods doesn't show that they're right.", "quantities": [{"quantity": "adsorption energy, in eV", "methods_and_checks": ["Plane-wave PAW DFT, with one adsorbate in a periodic slab's cell. A learned potential proposed the poses, r²SCAN+rVV10 relaxed the best, and the other functionals took its lowest structure, which they relaxed again on metals and left as it was elsewhere, so another form may be lower in them. Each value is for the lowest structure found in which the adsorbate stays whole, counted from the clean slab and the free adsorbate, and is negative for binding. A member that reacted in every start, or in effect in its lowest structure, is missing. Reactions weren't searched for and no barrier was calculated, so a member with no remark on a lower product may be only metastable too. Members can also differ in their cell, as each one's coverage shows, and unlike surfaces in their slab's thickness and in how fully they're ended."], "members": [{"member": "HfF4", "note": "0.8 per nm²; Hf bonded to the surface's N at 2.41 Å, hydrogen-bonded; counted from a metastable form of the clean slab; its class is unchecked against measurements", "r²SCAN+rVV10": -1.91, "rev-vdW-DF2": -1.6, "RPBE-D3": -1.4, "HSE06-D3": -1.85, "ωB97M-V": -1.92}, {"member": "HfCl4", "note": "0.8 per nm²; Hf bonded to the surface's N at 2.38 Å, hydrogen-bonded; counted from a metastable form of the clean slab; its class is unchecked against measurements", "r²SCAN+rVV10": -1.81, "rev-vdW-DF2": -1.51, "RPBE-D3": -1.48, "HSE06-D3": -1.91, "ωB97M-V": -1.94}, {"member": "HfBr4", "note": "0.8 per nm²; Hf bonded to the surface's N at 2.38 Å, hydrogen-bonded; counted from a metastable form of the clean slab; its class is unchecked against measurements", "r²SCAN+rVV10": -1.73, "rev-vdW-DF2": -1.4, "RPBE-D3": -1.43, "HSE06-D3": -1.91, "ωB97M-V": -1.89}, {"member": "HfI4", "note": "0.8 per nm²; Hf bonded to the surface's O at 2.03 Å, hydrogen-bonded, with 1 O–H bond of the slab opened; counted from a metastable form of the clean slab; its class is unchecked against measurements", "r²SCAN+rVV10": -1.63, "rev-vdW-DF2": -1.4, "RPBE-D3": -1.45, "HSE06-D3": -1.93, "ωB97M-V": -1.84}, {"member": "Hf(OMe)4", "note": "0.8 per nm²; Hf bonded to the surface's O at 2.24 Å, hydrogen-bonded; counted from a metastable form of the clean slab; counted from the monomer, though its vapour can be largely dimers; its class is unchecked against measurements", "r²SCAN+rVV10": -1.57, "rev-vdW-DF2": -1.34, "RPBE-D3": -1.33, "HSE06-D3": -1.56, "ωB97M-V": -1.52}, {"member": "HfCp2Cl2", "note": "0.8 per nm²; hydrogen-bonded; counted from a metastable form of the clean slab; its class is unchecked against measurements", "r²SCAN+rVV10": -0.96, "rev-vdW-DF2": -0.87, "RPBE-D3": -0.95, "HSE06-D3": -1.09, "ωB97M-V": -1.05}, {"member": "HfCp2Me2", "note": "0.8 per nm²; no bond to the surface; counted from a metastable form of the clean slab; its class is unchecked against measurements", "r²SCAN+rVV10": -0.9, "rev-vdW-DF2": -0.81, "RPBE-D3": -0.89, "HSE06-D3": -1.03, "ωB97M-V": -1.0}, {"member": "Hf(MeCp)2Me(OMe)", "note": "0.8 per nm²; hydrogen-bonded; counted from a metastable form of the clean slab; its class is unchecked against measurements", "r²SCAN+rVV10": -1.1, "rev-vdW-DF2": -1.01, "RPBE-D3": -1.1, "HSE06-D3": -1.23, "ωB97M-V": -1.21}, {"member": "Hf(NMe2)4", "note": "0.8 per nm²; Hf bonded to the surface's N at 2.29 Å, hydrogen-bonded, with 1 Hf–N bond much stretched; counted from a metastable form of the clean slab; its class is unchecked against measurements; its own record has a doubt", "r²SCAN+rVV10": -1.55, "rev-vdW-DF2": -1.11, "RPBE-D3": -1.08, "HSE06-D3": -1.51, "ωB97M-V": -1.7}, {"member": "HfCp(NMe2)3", "note": "0.8 per nm²; hydrogen-bonded; counted from a metastable form of the clean slab; its class is unchecked against measurements", "r²SCAN+rVV10": -0.98, "rev-vdW-DF2": -0.86, "RPBE-D3": -0.99, "HSE06-D3": -1.07, "ωB97M-V": -1.04}], "agreement": {"margin": 0.05, "all methods": {"on_each_member's_sign": {"agree": 10, "disagree": 0}, "on_each_pair's_order": {"agree": 34, "disagree": 4, "too_close_to_tell": 7}}, "rev-vdW-DF2 against r²SCAN+rVV10": {"on_each_member's_sign": {"agree": 10, "disagree": 0}, "on_each_pair's_order": {"agree": 41, "disagree": 0, "too_close_to_tell": 4}, "mean_difference": 0.223, "mean_absolute_difference_as_percent_of_the_mean_size": 15.8, "mean_absolute_difference_in_changes_between_members_as_percent_of_their_mean_size": 31.7}, "RPBE-D3 against r²SCAN+rVV10": {"on_each_member's_sign": {"agree": 10, "disagree": 0}, "on_each_pair's_order": {"agree": 36, "disagree": 1, "too_close_to_tell": 8}, "mean_difference": 0.204, "mean_absolute_difference_as_percent_of_the_mean_size": 14.6, "mean_absolute_difference_in_changes_between_members_as_percent_of_their_mean_size": 51.5}, "HSE06-D3 against r²SCAN+rVV10": {"on_each_member's_sign": {"agree": 10, "disagree": 0}, "on_each_pair's_order": {"agree": 36, "disagree": 3, "too_close_to_tell": 6}, "mean_difference": -0.095, "mean_absolute_difference_as_percent_of_the_mean_size": 8.3, "mean_absolute_difference_in_changes_between_members_as_percent_of_their_mean_size": 27.6}, "ωB97M-V against r²SCAN+rVV10": {"on_each_member's_sign": {"agree": 10, "disagree": 0}, "on_each_pair's_order": {"agree": 37, "disagree": 0, "too_close_to_tell": 8}, "mean_difference": -0.097, "mean_absolute_difference_as_percent_of_the_mean_size": 7.6, "mean_absolute_difference_in_changes_between_members_as_percent_of_their_mean_size": 19.5}}}]}